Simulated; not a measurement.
{"series": "Interstitials at the inversion domain boundary of the type IDB* on (1 0 -1 0) in wurtzite InN", "what_changes": "the guest", "about": "These values are gathered from the members' own records, and the series may have further members that aren't given here. A pair of members is compared in the methods that have both. The methods disagree on it if two put it in opposite orders, each by more than any stated margin, and it's otherwise too close to tell if one is within that margin. Signs are counted likewise. A percentage is null where the mean size is within the margin. Agreement between methods doesn't show that they're right.", "quantities": [{"quantity": "the segregation energy on the lowest site found in the fault's own layers, in eV", "methods_and_checks": ["Each energy is against a site far from the fault, and is negative where the fault binds the guest. r²SCAN relaxed a member in the DFT code, with plane waves and PAW, and any other functional is a single point on that structure, scaled to its own volume but for HSE06 and TASK. No segregation energy has been checked against a measurement."], "members": [{"member": "interstitial H, at a charge of +1", "r2SCAN": -0.461, "HSE06": -0.42, "PBEsol": -0.453}, {"member": "interstitial He, neutral", "r2SCAN": -0.254, "HSE06": -0.255, "PBEsol": -0.246}, {"member": "interstitial Na, at a charge of +1", "r2SCAN": -0.655, "HSE06": -0.65, "PBEsol": -0.651}, {"member": "interstitial Cu, at a charge of +1", "r2SCAN": -0.725, "HSE06": -0.656, "PBEsol": -0.666}], "agreement": {"margin": 0.01, "all methods": {"on_each_member's_sign": {"agree": 4, "disagree": 0}, "on_each_pair's_order": {"agree": 5, "disagree": 0, "too_close_to_tell": 1}}, "HSE06 against r2SCAN": {"on_each_member's_sign": {"agree": 4, "disagree": 0}, "on_each_pair's_order": {"agree": 5, "disagree": 0, "too_close_to_tell": 1}, "mean_difference": 0.0285, "mean_absolute_difference_as_percent_of_the_mean_size": 5.5, "mean_absolute_difference_in_changes_between_members_as_percent_of_their_mean_size": 15.3}, "PBEsol against r2SCAN": {"on_each_member's_sign": {"agree": 4, "disagree": 0}, "on_each_pair's_order": {"agree": 6, "disagree": 0}, "mean_difference": 0.0197, "mean_absolute_difference_as_percent_of_the_mean_size": 3.8, "mean_absolute_difference_in_changes_between_members_as_percent_of_their_mean_size": 10.3}}}]}